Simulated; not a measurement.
{"film": "amorphous In–Sn–Zn oxide (In:Sn:Zn = 4:1:1)", "defect": "an oxygen vacancy", "series": "Oxygen vacancies in amorphous In–Sn–Zn oxide (In:Sn:Zn = 4:1:1), from site to site", "method": "Plane-wave PAW DFT in our DFT code, at the one k-point (¼, ¼, ¼) and at the film's own fixed lattice. r²SCAN found the structures, with the middle of a smooth cutoff at 330 eV in the searches and then at 540 eV. HSE06, DD-PBE0 and HISS are single points at those structures, at 510 eV. DD-PBE0 has 1/ε∞ = 0.248 of exact exchange, by the film's calculated ε∞, and HISS is a double range-separated hybrid. An even number of electrons was relaxed without spin, and then tested for a lower magnetic state in r²SCAN, but in the hybrids only at saddles with a narrow gap. \"HSE06, relaxed\" is no single point, but has each structure converged again in HSE06. At each charge DFT relaxed starting structures about the site, and for a full shell that stayed there a learned potential proposed more. The lowest form at the site was taken, which needn't be the lowest in the cell. Where hops were searched, it then settled, step by step, into any lower minimum that it reaches with its electrons kept, either over less than 0.2 eV or, if that minimum is no hop away, by a way no higher than its lowest hop. Values are for the settled form unless they say otherwise. A vacancy lies at that O site of the perfect film which is left over when all O are matched to those by the least movement, so it can move while trapped electrons stay on some of the same metals. An ionised one often settles at another site, and its main level then includes that move. Annealing, which wasn't done, would let an ionised one find lower sites and the glass close up further about it, and so raise its levels. Where no other start held two electrons, some moved metals or an O by 1 to 3 Å to make room for them, and how fast such a form arises is unknown. A hop moves an O or H by over 1.5 Å to another site, or changes what an H is bonded to. It keeps any trapped electrons at every minimum and saddle on its way, and in r²SCAN has a barrier back of at least 0.15 eV. Its barrier is r²SCAN's highest saddle over the start, with no zero-point energy or correction for images. Where it has several, those within 0.1 eV of that one were tested too, and some lower ones, as where its prefactor is large. Its rate adds the waiting time over any of them that lengthens the wait by a quarter or more in some method. An untested one may still be the slowest. A rate is along that one way, and counts no time in any minimum but the start. A hop's end may fall further. A single hop may be undone, so these aren't the activation energies of diffusion. Climbing-image nudged elastic bands (NEBs) ran towards the likeliest neighbouring minima. A saddle was sought at each hump, and any that converged was relaxed down both sides, until saddles, or NEBs with no hump, joined the two ends, or a few rounds had run. The lowest hops found are given, with each sort of end in turn. Rates are from harmonic transition-state theory with quantum modes and no thermal expansion, times Skodje and Truhlar's tunnelling factor for a parabolic barrier. A prefactor is one saddle's rate divided by exp(−barrier/kT), so it includes the zero-point energy, which the barrier leaves out. Every method's rate has r²SCAN's prefactor, in which any other mode within 15 cm⁻¹ of zero counts as 15. The modes are the whole cell's, at the lower cutoff. Structures and charges are r²SCAN's. A metal counts as bonded to O and to H within 2.65 and 2.45 Å for In, 2.6 and 2.35 Å for Sn and 2.5 and 2.25 Å for Zn. A bond to O is broken or made if it passes that by 0.15 Å on both sides. Coordinates are in Å from the O, the vacant site, the H or the middle of two H.", "film's_making": "The film is modelled by 6 cubic and periodic cells of 150 atoms, with no surface and no hydrogen of their own. They're fully oxidised (In at +3, Sn at +4, Zn at +2), so no cation dopes them, and they have no carriers. A learned potential cooled each from a melt, at 30 K/ps from 1,900 to 700 K, at no pressure. Its cations began mixed at random, and cells so small can't show whether they would separate. r²SCAN relaxed the cells to zero pressure, though a cube keeps a shear stress, mostly of 1 to 2 GPa, and aged them: it put a vacancy (neutral, and +2) or a proton at each O, or a hydride beside each metal atom, relaxed, undid that and relaxed again, and kept forms that were over 0.04 eV lower with no O–O or metal–metal bond. A wider search can still find lower ones. A sputtered or ALD film isn't made so, and its structure may differ.", "known_errors": "A random sample of defects was repeated, across some tens of amorphous oxides of In or Sn with various other cations. At the same structures, 55 r²SCAN barriers differed in VASP by 0.04 eV (root mean square; 5% of their mean). Against the RPA at the same structures, 227 barriers differed by 14% of their mean in r²SCAN, 8% in HSE06, 7% in DD-PBE0 and 18% in HISS (root mean squares). On average r²SCAN's were 7% lower, and HISS's 7% higher. The following tests are of the same methods in amorphous In–Ga–Zn oxides, and not in this film. At 34 sites r²SCAN's search was repeated with twice the effort and another seed. Of their 50 lowest barriers, 37 stayed within 0.05 eV. The rest moved by a median of 24%, and three several-fold, mostly as the defect began in another form. At the full cutoff and with opposite finite differences, 12 hops' r²SCAN prefactors moved by 0.08 of a decade (root mean square; 20%), but the harmonic approximation itself wasn't tested. Converged again in cells eight times as large, in r²SCAN at the lower cutoff, 61 barriers moved by 0.10 eV (root mean square; 12% of their mean), and most where the defect rearranges the film widely. Nine more had saddles whose filled level lay over r²SCAN's conduction edge or within 0.3 eV of it, and at least four of those ionised. Even with their electrons kept at the defect, the nine fell by 25% on average (17% in HSE06 at those structures), and two by over 75%. ", "lab_check": "Nothing that this method gives for defects in this film has been checked against measurements. Against six measured amorphous oxides with Sn or Mg, HSE06's gaps were on average 31% too narrow, and HISS's and DD-PBE0's 12 and 15% off (root mean squares). What follows is of the same method in oxides of In, Ga and Zn alone. We found no measured barrier or rate that is known to be this defect's, so these values are unchecked. Models of films' anneals and transistors' drift that were built on like calculations have missed their tests against measurements.", "cell": {"atoms": "In40 Sn10 Zn10 O90", "side_Å": 12.41, "film's_density_g/cm³": 6.72}, "site": "cell 3, site 130 (In3Zn), an O that was chosen at random, apart from its cell's others", "charges": [{"charge": "+2", "start": {"vacant_O_site_in_the_perfect_film": {"its_metals_(and_how_many_O_each_has)": "Zn at 1.95 Å (5 O), In at 2.14 Å (5 O), In at 2.15 Å (5 O), In at 2.18 Å (6 O)", "Bader_charge_e": -1.27, "electron's_potential_energy_over_the_mean_at_O_eV": -0.2}}, "search": "11 relaxations at neighbouring places, 19 NEBs and 17 saddles", "hops": [{"hop": "the vacancy moves", "saddles_on_the_way": 1, "film's_change": {"furthest_move": "O by 1.85 Å", "move_over_0.5_Å": "4 O, 2 Zn and 2 In", "bonds_broken": "2 In–O and 3 Zn–O", "bonds_made": "5 In–O and 1 Zn–O"}, "saddle": {"its_unstable_mode_moves_most": "O", "moving_O's_metals": "In at 2.06 Å (5 O), In at 2.12 Å (6 O), In at 2.12 Å (5 O)", "atoms_within_3.5_Å_of_the_moving_O_xyz": "O 0.00 0.00 0.00; In -0.04 -2.06 0.10; In 2.07 0.42 -0.11; In -1.59 1.39 0.18; O 2.03 -1.82 0.31; O -1.92 0.26 2.04; In 0.25 0.36 2.80; O -2.64 -0.06 -1.21; O 1.97 1.11 1.87; O -0.18 2.86 0.89; O 2.11 0.67 -2.23; O -1.58 -2.82 -1.23", "imaginary_wavenumber_cm⁻¹": 81}, "end": {"metals_about_the_emptied_site": "In3Sn"}, "end_over_the_start_eV": {"r²SCAN": -0.59, "HSE06": -0.42, "DD-PBE0": -0.43, "HISS": -0.21, "HSE06, relaxed": -0.45}, "barrier_eV": {"r²SCAN": 0.24, "HSE06": 0.37, "DD-PBE0": 0.37, "HISS": 0.53, "HSE06, relaxed": 0.35}, "barrier's_range_across_methods": {"eV": 0.29, "percent_of_their_mean": 77}, "zero-point_change_eV": -0.05, "rates": {"100 °C": {"prefactor_THz": 55.0, "log10_of_the_rate_per_second": {"r²SCAN": 10.4, "HSE06": 8.7, "DD-PBE0": 8.8, "HISS": 6.6, "HSE06, relaxed": 9.0}, "range_in_decades": 3.9}, "250 °C": {"prefactor_THz": 47.0, "log10_of_the_rate_per_second": {"r²SCAN": 11.3, "HSE06": 10.1, "DD-PBE0": 10.1, "HISS": 8.5, "HSE06, relaxed": 10.3}, "range_in_decades": 2.8}, "400 °C": {"prefactor_THz": 43.0, "log10_of_the_rate_per_second": {"r²SCAN": 11.8, "HSE06": 10.9, "DD-PBE0": 10.9, "HISS": 9.7, "HSE06, relaxed": 11.0}, "range_in_decades": 2.1}}}, {"hop": "the vacancy moves", "saddles_on_the_way": 1, "film's_change": {"furthest_move": "O by 1.63 Å", "move_over_0.5_Å": "2 O and 1 In", "bonds_broken": "2 In–O", "bonds_made": "1 In–O"}, "saddle": {"its_unstable_mode_moves_most": "O", "moving_O's_metals": "Zn at 1.86 Å (4 O), In at 2.06 Å (6 O), In at 2.53 Å (5 O)", "atoms_within_3.5_Å_of_the_moving_O_xyz": "O 0.00 0.00 0.00; Zn -0.26 0.22 -1.83; In 1.02 0.46 1.73; In -1.14 -1.67 1.53; O 1.07 -2.05 -1.24; In 2.53 -0.64 -0.70; O -1.14 0.16 2.49; O 0.93 -1.78 1.95; O -1.60 -1.21 -2.47; O 3.07 0.14 1.15; O 1.79 2.54 1.09; O -1.76 1.52 -2.54; In -1.24 -2.94 -1.35", "imaginary_wavenumber_cm⁻¹": 119}, "end": {"metals_about_the_emptied_site": "In2Zn"}, "end_over_the_start_eV": {"r²SCAN": 0.17, "HSE06": 0.26, "DD-PBE0": 0.26, "HISS": 0.35, "HSE06, relaxed": 0.24}, "barrier_eV": {"r²SCAN": 0.52, "HSE06": 0.55, "DD-PBE0": 0.55, "HISS": 0.59, "HSE06, relaxed": 0.55}, "barrier's_range_across_methods": {"eV": 0.07, "percent_of_their_mean": 12}, "zero-point_change_eV": -0.02, "rates": {"100 °C": {"prefactor_THz": 17.0, "log10_of_the_rate_per_second": {"r²SCAN": 6.2, "HSE06": 5.8, "DD-PBE0": 5.8, "HISS": 5.3, "HSE06, relaxed": 5.8}, "range_in_decades": 0.9}, "250 °C": {"prefactor_THz": 17.0, "log10_of_the_rate_per_second": {"r²SCAN": 8.2, "HSE06": 7.9, "DD-PBE0": 7.9, "HISS": 7.6, "HSE06, relaxed": 7.9}, "range_in_decades": 0.7}, "400 °C": {"prefactor_THz": 17.0, "log10_of_the_rate_per_second": {"r²SCAN": 9.4, "HSE06": 9.1, "DD-PBE0": 9.1, "HISS": 8.8, "HSE06, relaxed": 9.1}, "range_in_decades": 0.5}}}, {"hop": "the vacancy moves", "saddles_on_the_way": 2, "at_the_highest": "a rearrangement on the way", "film's_change": {"furthest_move": "O by 2.39 Å", "move_over_0.5_Å": "10 O, 5 In, 1 Sn and 2 Zn", "bonds_broken": "10 In–O, 1 Sn–O and 1 Zn–O", "bonds_made": "12 In–O, 2 Sn–O and 1 Zn–O"}, "saddle": {"its_unstable_mode_moves_most": "O", "moving_O's_metals": "Zn at 1.89 Å (4 O), In at 2.03 Å (5 O), In at 2.11 Å (5 O)", "atoms_within_3.5_Å_of_the_moving_O_xyz": "O 0.00 0.00 0.00; Zn 1.39 1.22 -0.40; In 0.17 -2.02 0.14; In -1.68 1.28 -0.12; O -0.25 2.48 -1.13; O -1.19 -1.82 1.82; O 2.71 -0.91 0.30; O -2.93 -0.33 -0.61; In 0.14 -0.67 2.97; O -2.11 1.00 2.03; O 2.70 1.82 0.83; O 2.15 1.40 -2.21; O -0.86 -3.11 -1.26", "imaginary_wavenumber_cm⁻¹": 91}, "end": {"metals_about_the_emptied_site": "In3Zn"}, "end_over_the_start_eV": {"r²SCAN": 0.05, "HSE06": 0.25, "DD-PBE0": 0.25, "HISS": 0.47, "HSE06, relaxed": 0.25}, "barrier_eV": {"r²SCAN": 0.84, "HSE06": 0.93, "DD-PBE0": 0.93, "HISS": 1.06, "HSE06, relaxed": 0.91}, "barrier's_range_across_methods": {"eV": 0.21, "percent_of_their_mean": 23}, "zero-point_change_eV": -0.02, "other_saddles_that_slow_it": [{"over_r²SCAN's_highest_eV": {"r²SCAN": -0.04, "HSE06": 0.1, "DD-PBE0": 0.09, "HISS": 0.23}, "imaginary_wavenumber_cm⁻¹": 84, "zero-point_change_eV": -0.08, "prefactor_THz": {"100 °C": 1700.0, "250 °C": 1300.0, "400 °C": 1200.0}}], "rates": {"100 °C": {"prefactor_THz": 19.0, "log10_of_the_rate_per_second": {"r²SCAN": 1.9, "HSE06": 0.6, "DD-PBE0": 0.6, "HISS": -2.2, "HSE06, relaxed": 0.8}, "range_in_decades": 4.1}, "250 °C": {"prefactor_THz": 18.0, "log10_of_the_rate_per_second": {"r²SCAN": 5.1, "HSE06": 4.3, "DD-PBE0": 4.2, "HISS": 2.5, "HSE06, relaxed": 4.4}, "range_in_decades": 2.6}, "400 °C": {"prefactor_THz": 17.0, "log10_of_the_rate_per_second": {"r²SCAN": 6.9, "HSE06": 6.2, "DD-PBE0": 6.2, "HISS": 5.1, "HSE06, relaxed": 6.3}, "range_in_decades": 1.8}}, "notes": ["Its rates count the other saddle given too, while the barrier and the prefactor beside them are those of r²SCAN's highest alone. A height over it is from single points at both saddles, as the search left them, with spin tested only at a narrow gap. Relaxed HSE06 takes HSE06's."]}]}], "note_on_the_runs": "A run of rough relaxations has up to four, with the time of all and the steps of the longest.", "run_times": ["rough r²SCAN relaxations of a search, in our DFT code, 3 runs (149 atoms): 365 to 505 s each on 4 vCPUs (AMD EPYC, Intel Xeon).", "rough r²SCAN bands, with their saddles and descents, in our DFT code, 19 runs (149 atoms): 130 to 2,286 s each on 4 vCPUs (AMD EPYC, Intel Xeon).", "r²SCAN saddle search and single point, in our DFT code, 3 runs (149 atoms): 234 to 439 s each on 8 vCPUs (Intel Xeon).", "single points in HSE06, DD-PBE0, HISS, with the search for lower states, in our DFT code, 6 runs (149 atoms): 529 to 1,883 s each on 16 vCPUs (AMD EPYC, Intel Xeon).", "HSE06 saddle search and single point, in our DFT code, 3 runs (149 atoms): 572 to 820 s each on 16 vCPUs (AMD EPYC, Intel Xeon).", "r²SCAN relaxation and single point, in our DFT code, 3 runs (149 atoms): 222 to 412 s each on 8 vCPUs (AMD EPYC, Intel Xeon).", "HSE06 relaxation and single point, in our DFT code, 3 runs (149 atoms): 329 to 480 s each on 16 vCPUs (AMD EPYC).", "the whole cell's rough r²SCAN force constants, by finite differences, in our DFT code, 4 runs (149 atoms): 1,956 to 3,295 s each on 16 vCPUs (AMD EPYC, Intel Xeon).", "the whole cell's rough r²SCAN force constants, by finite differences, in our DFT code (149 atoms): 134 s on one H100.", "single points in r²SCAN, HSE06, DD-PBE0, HISS, with the search for lower states, in our DFT code, 2 runs (149 atoms): 38 to 55 s each on one H100."]}